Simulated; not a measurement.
{"film": "amorphous In–Ga–Zn oxide (In:Ga:Zn = 1:1:4)", "defect": "one F in place of an O", "series": "F atoms in place of O in amorphous In–Ga–Zn oxide (In:Ga:Zn = 1:1:4), from site to site", "method": "Plane-wave PAW DFT in our DFT code, at the one k-point (¼, ¼, ¼) and at the film's own fixed lattice. r²SCAN found the structures, with the middle of a smooth cutoff at 330 eV in the searches and then at 540 eV. HSE06, DD-PBE0 and HISS are single points at those structures, at 510 eV. DD-PBE0 has 1/ε∞ = 0.272 of exact exchange, by the film's calculated ε∞, and HISS is a double range-separated hybrid. An even number of electrons was relaxed without spin, and then tested for a lower magnetic state in r²SCAN, but not in the hybrids. \"HSE06, relaxed\" is no single point, but has each structure converged again in HSE06. At each charge DFT relaxed starting structures about the site. Where a first round of those gave a form of the wanted sort, with an even number of electrons, a learned potential proposed more. The lowest form of that sort was taken, which needn't be the lowest in the cell. Where hops were searched, it then settled, step by step, into any lower minimum that it reaches with its charge kept, either over less than 0.2 eV or, if that minimum is no hop away, by a way no higher than its lowest hop. The film wasn't annealed about it. At +1 it's the ion F⁻ at the chosen O's site, or within 2.5 Å of it. At −1, r²SCAN searched for a form that traps two further electrons on metals, of which one lies within 4.2 Å of that site or of the ion. Where there is none, or the level (+1/−1) lies over the conduction edge, it's a shallow donor as far as this search shows, and any such trap is at most metastable. Its starts had the ion at or beside its site, so that form and level are for an ion that has had no time to diffuse away. Parting into a neutral vacancy and a distant ion is often lower, and is estimated apart, where both were calculated. That adds the vacancy's formation energy to that of the added ion that is its cell's lowest in r²SCAN, with no interaction or barrier. Charge 0 wasn't searched, since all three traps of one electron that we tested gave it to the band in a larger cell. A hop moves the defect by over 1.5 Å, or changes which anions are bonded to each other. It keeps its charge all the way, and in r²SCAN has a barrier back of at least 0.15 eV. Ways on which the charge leaves for a band weren't aimed at, and don't count. A move of under 2.5 Å counts only if the ion both loses a metal and gains one. Changing places with an O was hardly searched. A hop may only cross the void that it's in, and leaving that can take several times as much, so the lowest doesn't show how mobile it is. Its hops were aimed at places between the film's atoms. Most leave its own site vacant, though an O may move in. Those by way of a second vacancy, which may be far lower, weren't searched. A hop's barrier is r²SCAN's highest saddle over the start, with no zero-point energy or correction for images. Where it has several, those within 0.1 eV of that one were tested too, and some lower ones, as where its prefactor is large. Its rate adds the waiting time over any of them that lengthens the wait by a quarter or more in some method. An untested one may still be the slowest. A rate is along that one way, and counts no time in any minimum but the start. A hop's end may fall further. A single hop may be undone, so these aren't the activation energies of diffusion. Climbing-image nudged elastic bands (NEBs) ran towards the likeliest neighbouring minima. A saddle was sought at each hump, and any that converged was relaxed down both sides, until saddles, or NEBs with no hump, joined the two ends, or a few rounds had run. The lowest hops found are given, with each sort of end in turn. Rates are from harmonic transition-state theory with quantum modes and no thermal expansion, times Skodje and Truhlar's tunnelling factor for a parabolic barrier. A prefactor is one saddle's rate divided by exp(−barrier/kT), so it includes the zero-point energy, which the barrier leaves out. Every method's rate has r²SCAN's prefactor, in which any other mode within 15 cm⁻¹ of zero counts as 15. The modes are the whole cell's, at the lower cutoff. Structures and charges are r²SCAN's. A way that was still unjoined after a few rounds of NEBs was dropped, unless those put it under every joined hop, in which case more were run. In, Ga and Zn count as bonded to O, F or N within 2.65, 2.35 and 2.5 Å, and to Cl within 0.35 more. Two anions are bonded within 2.1 Å, or 2.3 with Cl. A metal's count of O leaves out an added O₂. Its bond to O is broken or made if it passes that length by 0.15 Å on both sides.", "film's_making": "The film is modelled by 6 cubic, periodic and stoichiometric cells of 156 atoms, with no surface and no hydrogen of their own. A learned potential cooled each from a melt, at 10 K/ps from 1,900 to 700 K, at no pressure. 2 more of this film's cells were dropped for beginning to crystallise. r²SCAN relaxed the cells to zero pressure, though a cube keeps a shear stress of about 1 GPa, and aged them: it put a vacancy (neutral, and +2) or a proton at each O, or a hydride beside each metal atom, relaxed, undid that and relaxed again, and kept any form that was over 0.04 eV lower with no O–O or metal–metal bond. A wider search can still find lower ones. A sputtered or ALD film isn't made so, and its structure may differ.", "known_errors": "At 14 sites of seven such defects in two compositions, r²SCAN's search was repeated with about twice the starts and paths. Two, of F and Cl in an O's place, found lower starts and hadn't ended. Of the others' 14 lowest barriers, eight stayed within 0.05 eV, and six fell, by 3 to 23%, so a lower hop is often missed. Converged again in cells four times as large, in r²SCAN at the lower cutoff, 13 barriers moved by 0.06 eV (root mean square; 4% of their mean), and one of them by about 20%. Another, which moves 26 atoms, didn't converge there. At the same structures, 94 r²SCAN barriers, none of them O₂'s, differed in VASP by 0.05 eV (root mean square; 4% of their mean), and the oxide ion's by 9%. Against the RPA at the same structures, 131 barriers of F, Cl, N₂ and the oxide ion differed by 8% in r²SCAN, 4% in HSE06, 5% in DD-PBE0 and 14% in HISS (root mean squares, over their mean of 1.3 eV). These defects' prefactors weren't tested, and nor was the harmonic approximation.", "lab_check": "We know of no measured barrier or rate that is surely this defect's, so these values are unchecked.", "cell": {"atoms": "In12 Ga12 Zn48 O84", "side_Å": 12.46, "film's_density_g/cm³": 5.7}, "site": "cell 3, site 128 (InZn3), an O that was chosen at random, apart from its cell's others", "charges": [{"charge": "+1", "start": {"it_is": "a fluoride ion", "its_anions": [{"atom": "F", "its_metals_(and_how_many_O_each_has)": "Zn at 2.07 Å (3 O), Zn at 2.07 Å (4 O), Zn at 2.15 Å (3 O), In at 2.37 Å (5 O)", "Bader_charge_e": -0.8}]}, "search": "18 relaxations at neighbouring places, 16 NEBs and 17 saddles, some of which may be the same", "hops": [{"hop": "F moves to another place", "its_move_Å": 4.61, "its_metals": {"kept": "In", "lost": "Zn3", "gained": "InGa"}, "from_its_site_at_the_start_and_the_end_Å": [0.1, 4.6], "an_O_ends_within_1_Å_of_where_it_was": false, "saddles_on_the_way": 1, "film's_change": {"furthest_move": "F by 4.61 Å", "move_over_0.5_Å": "1 F, 5 O, 2 Zn, 1 In and 1 Ga", "bonds_broken": "1 In–O and 4 Zn–O", "bonds_made": "1 In–O and 5 Zn–O"}, "saddle": {"its_unstable_mode_moves_most": "F", "its_anions": [{"atom": "F", "its_metals_(and_how_many_O_each_has)": "In at 2.06 Å (5 O), Zn at 2.06 Å (5 O), Zn at 2.39 Å (4 O)", "Bader_charge_e": -0.79}], "atoms_within_3.5_Å_of_the_moving_F_xyz": "F 0.00 0.00 0.00; In 1.13 0.49 1.65; Zn -1.97 0.62 -0.01; Zn -0.38 -1.99 -1.26; O -1.98 -0.92 -1.37; O -0.94 1.55 1.86; O 0.69 -0.65 -2.42; Zn 2.02 0.49 -1.70; O 1.72 -1.47 1.59; O -1.51 1.56 -1.83; O 2.83 0.39 -0.01; Ga -1.02 0.08 -2.86; O -0.34 -3.24 0.20; Ga 0.49 -2.78 1.77; O -3.03 -0.39 1.57; Zn 3.12 -1.57 0.20", "imaginary_wavenumber_cm⁻¹": 66}, "end": {"it_is": "a fluoride ion", "its_anions": [{"atom": "F", "its_metals_(and_how_many_O_each_has)": "Ga at 1.98 Å (4 O), In at 2.31 Å (5 O), In at 2.61 Å (5 O)", "Bader_charge_e": -0.82}]}, "end_over_the_start_eV": {"r²SCAN": 1.57, "HSE06": 1.73, "DD-PBE0": 1.77, "HISS": 2.02, "HSE06, relaxed": 1.7}, "barrier_eV": {"r²SCAN": 2.15, "HSE06": 2.25, "DD-PBE0": 2.28, "HISS": 2.41, "HSE06, relaxed": 2.25}, "barrier's_range_across_methods": {"eV": 0.26, "percent_of_their_mean": 11}, "zero-point_change_eV": -0.03, "rates": {"100 °C": {"prefactor_THz": 21.0, "log10_of_the_rate_per_second": {"r²SCAN": -15.7, "HSE06": -17.1, "DD-PBE0": -17.4, "HISS": -19.2, "HSE06, relaxed": -17.1}, "range_in_decades": 3.5}, "250 °C": {"prefactor_THz": 20.0, "log10_of_the_rate_per_second": {"r²SCAN": -7.4, "HSE06": -8.4, "DD-PBE0": -8.6, "HISS": -9.9, "HSE06, relaxed": -8.4}, "range_in_decades": 2.5}, "400 °C": {"prefactor_THz": 20.0, "log10_of_the_rate_per_second": {"r²SCAN": -2.8, "HSE06": -3.6, "DD-PBE0": -3.7, "HISS": -4.7, "HSE06, relaxed": -3.6}, "range_in_decades": 2.0}}}], "barriers_of_the_other_hops_that_were_found,_in_r²SCAN_at_the_lower_cutoff_eV": [2.16, 2.21, 2.43, 2.63, 2.67, 3.55]}], "note_on_the_runs": "A run of rough relaxations has up to four, with the time of all and the steps of the longest.", "run_times": ["rough r²SCAN relaxations of a search, in our DFT code, 5 runs (156 atoms): 445 to 858 s each on 4 vCPUs (AMD EPYC, Intel Xeon).", "rough r²SCAN bands, with their saddles and descents, in our DFT code, 16 runs (156 atoms): 210 to 7,917 s each on 4 vCPUs (AMD EPYC, Intel Xeon).", "r²SCAN saddle search and single point, in our DFT code (156 atoms): 445 s on 8 vCPUs (Intel Xeon).", "single points in HSE06, DD-PBE0, HISS, with the search for lower states, in our DFT code, 2 runs (156 atoms): 1,731 to 1,734 s each on 16 vCPUs (Intel Xeon).", "HSE06 saddle search and single point, in our DFT code (156 atoms): 1,532 s on 16 vCPUs (Intel Xeon).", "r²SCAN relaxation and single point, in our DFT code (156 atoms): 474 s on 8 vCPUs (Intel Xeon).", "HSE06 relaxation and single point, in our DFT code (156 atoms): 1,016 s on 16 vCPUs (Intel Xeon).", "the whole cell's rough r²SCAN force constants, by finite differences, in our DFT code, 2 runs (156 atoms): 10,020 to 12,843 s each on 4 vCPUs (AMD EPYC)."]}